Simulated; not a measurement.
{"material": "amorphous Ge₃₉Se₆₁", "family": "chalcogenide glasses", "design": {"Ge": 39, "As": 0, "Sb": 0, "Si": 0, "Ga": 0, "chalcogens": {"Se": 100}}, "nominal_atomic_percent": {"Ge": 39, "Se": 61.0}, "method": "One small cell of this glass, which a learned potential quenched from the melt. r²SCAN-D3 in the DFT code relaxed the atoms without spin, in a cell whose volume the potential had set, and HSE06 was run on the result. A gap lies between a cell's highest filled and lowest empty levels at Γ. The gap without tail states leaves about four orbitals per hundred atoms out of each band. The formation energy is from the elements' crystals, with no correction. The quench is many orders of magnitude faster than any real melt's, and the glass has no hydrogen or pores, so a deposited film may be denser or lighter. This composition may crystallise or unmix when it is really melted. In tests r²SCAN-D3 lowered the potential's resting cells by 20 to 75 meV/atom, so the potential's structures are approximate.", "check_against_measurements": "None of these values has been checked against measurements.", "atoms_in_the_cell": {"Ge": 31, "Se": 48}, "shows_crystalline_order": false, "formation_energy_ev_per_atom": -0.181, "r2scan_gap_ev": 1.055, "r2scan_gap_without_tail_states_ev": 1.516, "hse06_gap_ev": 1.49, "hse06_gap_without_tail_states_ev": 2.001, "relaxation": {"converged": true, "steps": 18, "energy_change_ev": -1.894, "largest_force_left_ev_per_angstrom": 0.058}, "structure_from_the_learned_potential": {"cubic_cell_side_angstrom": 13.215, "positions_angstrom": {"Ge": [[10.621, 6.298, 4.785], [4.566, 3.497, 12.209], [8.775, 0.062, 6.756], [4.345, 7.5, 9.489], [9.06, 12.316, 0.766], [9.973, 3.405, 6.61], [1.842, 6.588, 5.556], [10.797, 5.804, 13.123], [1.362, 2.05, 1.584], [10.815, 3.903, 10.253], [9.669, 10.831, 8.266], [3.874, 6.75, 12.638], [7.734, 6.428, 11.218], [0.034, 10.759, 7.684], [4.965, 1.399, 0.611], [12.353, 8.864, 4.858], [3.254, 10.458, 5.968], [2.645, 10.306, 0.391], [2.803, 13.05, 8.328], [2.623, 9.922, 3.635], [5.493, 0.601, 10.121], [7.305, 0.951, 1.471], [5.864, 11.202, 1.675], [4.687, 5.484, 6.698], [13.012, 2.899, 12.258], [2.75, 3.018, 6.052], [11.722, 10.948, 13.118], [7.122, 4.574, 0.705], [0.154, 8.407, 11.644], [12.901, 3.504, 4.35], [6.113, 11.231, 8.107]], "Se": [[10.298, 8.401, 3.748], [3.562, 1.865, 9.298], [8.404, 6.598, 0.534], [7.744, 10.189, 9.523], [13.134, 1.36, 3.378], [0.935, 8.127, 3.431], [7.033, 3.862, 11.611], [6.188, 6.281, 8.351], [1.881, 4.499, 4.061], [0.49, 12.843, 8.772], [1.926, 9.283, 7.611], [12.223, 7.043, 6.449], [10.392, 6.235, 10.601], [3.534, 1.718, 2.499], [7.989, 3.104, 2.336], [0.898, 4.229, 0.663], [7.833, 10.215, 0.811], [1.849, 7.689, 0.317], [11.15, 11.88, 1.996], [5.411, 8.289, 11.702], [6.493, 0.363, 7.582], [12.375, 3.33, 6.668], [1.577, 11.516, 2.254], [12.634, 11.16, 5.412], [11.552, 9.539, 8.901], [11.339, 4.785, 3.11], [6.571, 12.777, 3.318], [5.187, 3.413, 5.736], [10.156, 12.113, 11.814], [4.225, 11.518, 9.633], [8.97, 11.033, 5.991], [2.487, 5.021, 7.655], [4.249, 7.052, 5.004], [13.151, 3.505, 9.97], [8.788, 5.385, 5.921], [3.309, 5.39, 10.79], [10.602, 2.93, 12.476], [5.547, 9.858, 6.288], [4.643, 9.253, 2.426], [9.091, 3.103, 8.825], [4.68, 12.313, 13.066], [0.758, 0.814, 12.845], [10.253, 13.121, 8.58], [0.64, 10.909, 11.942], [3.111, 12.842, 5.989], [11.459, 8.586, 0.008], [4.74, 5.146, 1.078], [9.222, 1.67, 5.116]]}}, "structure_relaxed_by_dft": {"cubic_cell_side_angstrom": 13.215, "positions_angstrom": {"Ge": [[10.61, 6.455, 4.616], [4.741, 3.475, 12.14], [8.62, 0.136, 6.975], [4.464, 7.696, 9.536], [8.927, 12.067, 0.904], [9.942, 3.44, 6.294], [1.871, 6.585, 5.691], [10.821, 5.852, 13.006], [1.615, 2.134, 1.378], [10.954, 3.924, 10.094], [9.463, 10.96, 8.519], [3.772, 6.731, 12.586], [7.634, 6.224, 11.434], [13.046, 10.813, 7.759], [5.293, 1.592, 0.668], [12.269, 8.941, 4.861], [3.021, 10.462, 6.028], [2.587, 10.385, 0.242], [2.589, 13.094, 8.365], [2.458, 10.009, 3.636], [5.352, 0.667, 10.1], [7.543, 0.885, 1.703], [5.799, 11.319, 1.927], [4.841, 5.511, 6.792], [13.147, 2.734, 12.006], [2.996, 3.02, 5.943], [11.573, 10.646, 13.152], [7.42, 4.129, 1.188], [0.313, 8.134, 11.773], [13.041, 3.733, 4.032], [5.926, 11.205, 8.062]], "Se": [[10.216, 8.601, 3.688], [3.331, 1.876, 9.306], [8.519, 6.397, 0.648], [7.458, 10.295, 9.664], [13.1, 1.627, 2.969], [0.906, 8.17, 3.504], [7.275, 3.665, 11.85], [6.286, 6.273, 8.465], [2.019, 4.624, 4.014], [0.274, 12.905, 8.803], [1.736, 9.379, 7.779], [11.97, 7.158, 6.44], [10.495, 6.196, 10.51], [3.657, 1.738, 2.493], [9.231, 2.476, 2.047], [1.008, 4.216, 0.299], [7.69, 10.059, 1.296], [1.945, 7.843, 0.501], [11.107, 11.801, 1.963], [5.561, 8.112, 11.855], [6.242, 0.336, 7.523], [12.311, 3.467, 6.305], [1.514, 11.569, 2.188], [12.545, 11.218, 5.482], [11.364, 9.624, 9.011], [11.728, 5.312, 2.853], [6.501, 12.879, 3.584], [5.417, 3.503, 5.712], [9.854, 11.676, 11.914], [4.085, 11.614, 9.665], [8.816, 11.101, 6.232], [2.687, 4.884, 7.635], [4.265, 7.033, 5.023], [0.043, 3.4, 9.718], [8.728, 5.236, 5.305], [2.987, 5.882, 10.574], [10.744, 2.717, 12.151], [5.243, 9.652, 6.424], [4.524, 9.377, 2.555], [9.203, 3.317, 8.552], [5.024, 12.488, 13.166], [1.12, 0.785, 12.672], [9.867, 0.059, 8.964], [0.417, 10.729, 11.932], [2.937, 12.834, 6.042], [11.719, 8.262, 0.325], [4.538, 5.087, 0.857], [9.058, 1.539, 5.159]]}}, "run_times": ["a learned potential's quench at 0.5 K/ps in LAMMPS, 4 melts to a run, 4 runs (400 atoms): 5,039 to 5,072 s each on 4 vCPUs (AMD EPYC).", "a learned potential's quench of 6 small cells in LAMMPS (80 atoms): 164 s on 4 vCPUs (AMD EPYC).", "r²SCAN-D3 relaxation, 6 runs (79 to 80 atoms): 274 to 833 s each on 16 vCPUs (Intel Xeon).", "r²SCAN-D3 single point, 6 runs (79 to 80 atoms): 37 to 60 s each on 16 vCPUs (Intel Xeon).", "HSE06 single point, 6 runs (79 to 80 atoms): 274 to 639 s each on 16 vCPUs (Intel Xeon)."]}